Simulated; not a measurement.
{"subject": "Segregation of W to the Σ9 (114)[1-10] symmetric tilt boundary of Ir (fcc)", "series": ["Guests at the Σ9 (114)[1-10] symmetric tilt boundary of Ir (fcc), in which the guest changes", "W at the grain boundaries of Ir (fcc), in which the boundary changes", "W at the Σ9 (114)[1-10] symmetric tilt boundary of fcc metals, in which the host changes"], "method": "Plane-wave PAW r²SCAN, at a cutoff of 570 eV, with no spin–orbit coupling, zero-point energy or entropy. The periodic cell has 200 sites and one guest for every 1.25 nm² of the boundary, 10.9 Å from its images. Its size is fixed, and its second boundary, whose atoms are held, is 11.6 Å away. The learned potential PET-MAD proposed forms at the boundary from 31 starts. r²SCAN relaxed 7 of those forms, mostly the likeliest to be lowest. The perfect crystal, in a cell of 108 sites, was searched likewise. The starts had the guest both on sites and in holes, and an atom that it replaces goes to the perfect crystal. A guest beside a vacancy wasn't tried, and a large one may lie lower there. Relaxations ran to 0.015 eV/Å, looser than the program's default, on 4 k-points with a Gaussian smearing of 0.25 eV. Each energy is a single point on 21 k-points, at a smearing of 0.15 eV, with a search for lower electronic states, extrapolated to no smearing. In those the program solves a few k-points and interpolates to the rest, which isn't its default, and the search's trials take a coarser mesh. The other cells' meshes are about as dense. The other methods are such single points on r²SCAN's lowest structures, scaled to their own volume of Ir: PBEsol (330 eV, lengths × 0.9959) and RPBE (330 eV, lengths × 1.011). Neighbours are an element's atoms up to 1.25 times as far as its nearest. A segregation energy is a form's energy less that of the guest's lowest form in the perfect crystal, so a negative one means that the boundary binds it. Whether the guest would dissolve or precipitate isn't tested.", "known_errors": "In our tests on 14 cases in metals, twice the area moved the lowest segregation energy by 0.04 eV on average (6% of the mean size, and at most 0.20 eV), and the change in the work of separation by 0.05 eV on average (5% of the mean size, and at most 0.39 eV). Harder searches on other potentials found a form over 0.05 eV lower, in the bulk or at the boundary, in none of 40 random cases, and on the faces in 1 of 40.", "lab_check": "This sort missed its lab check, of segregation energies in metals. Differences between guests' enthalpies in one metal were off by 0.43 eV, or 139% of their measured size. The median of three of our higher-energy boundaries stood for a polycrystal. Ours is the lowest site's energy at 0 K, while a measurement is made hot, and averages over many sites.", "clean_boundary": {"method": "r²SCAN", "crystal": "fcc", "sigma": 9, "disorientation_deg": 38.94, "energy_J_m2": 1.63, "excess_volume_A": 0.31, "work_of_separation_J_m2": 4.76, "roomiest_hole_radius_A": 2.07, "roomiest_hole_radius_in_the_bulk_A": 1.92, "repeat_in_coincidence_cells": 1, "found_by": "A search of 18,417 trials on interatomic potentials, ranked by the learned PET-MAD, varied the grains' slide, the boundary's number of atoms and its repeat, at the crystal's composition. r²SCAN relaxed the lowest candidates, and this is the lowest of those that ended soundly, or the simplest that ties with it. Another form lies within 3% of its energy."}, "in_the_perfect_crystal": [{"form": "in place of Ir", "r²SCAN": {"site_without_the_guest": {"neighbours": "12 Ir at a mean 2.72 Å", "Voronoi_volume_A3": 14.2}, "guest_to_neighbours_A": {"Ir": [2.7, 2.7, 2.7, 2.7, 2.7, 2.7, 2.7, 2.7, 2.7, 2.7, 2.7, 2.7]}, "guest_Voronoi_volume_A3": 14.0, "largest_move_of_the_host_A": 0.03, "guest_Bader_charge_e": 1.37}}], "at_the_boundary": [{"form": "in place of Ir, 0.9 Å from the plane", "such_places_per_nm2": 3.19, "r²SCAN": {"site_without_the_guest": {"neighbours": "10 Ir at a mean 2.71 Å", "Voronoi_volume_A3": 15.4}, "guest_to_neighbours_A": {"Ir": [2.66, 2.67, 2.68, 2.68, 2.72, 2.73, 2.73, 2.73, 2.77, 2.77, 3.06, 3.07]}, "guest_Voronoi_volume_A3": 15.0, "largest_move_of_the_host_A": 0.19, "guest_Bader_charge_e": 1.37, "segregation_energy_eV": -0.36}}, {"form": "in place of Ir, 0.8 Å from the plane", "such_places_per_nm2": 3.19, "r²SCAN": {"site_without_the_guest": {"neighbours": "11 Ir at a mean 2.76 Å", "Voronoi_volume_A3": 15.6}, "guest_to_neighbours_A": {"Ir": [2.62, 2.64, 2.64, 2.68, 2.68, 2.71, 2.71, 2.79, 2.79, 2.89, 3.0]}, "guest_Voronoi_volume_A3": 15.3, "largest_move_of_the_host_A": 0.06, "guest_Bader_charge_e": 1.37, "segregation_energy_eV": -0.15}}, {"form": "in place of Ir, 3.1 Å from the plane", "such_places_per_nm2": 3.19, "r²SCAN": {"site_without_the_guest": {"neighbours": "12 Ir at a mean 2.72 Å", "Voronoi_volume_A3": 14.3}, "guest_to_neighbours_A": {"Ir": [2.68, 2.68, 2.68, 2.69, 2.7, 2.7, 2.7, 2.73, 2.74, 2.74, 2.75, 2.75]}, "guest_Voronoi_volume_A3": 14.1, "largest_move_of_the_host_A": 0.06, "guest_Bader_charge_e": 1.37, "segregation_energy_eV": -0.08}}, {"form": "in place of Ir, 2.2 Å from the plane (the roomiest site)", "such_places_per_nm2": 3.19, "r²SCAN": {"site_without_the_guest": {"neighbours": "11 Ir at a mean 2.76 Å", "Voronoi_volume_A3": 15.8}, "guest_to_neighbours_A": {"Ir": [2.69, 2.69, 2.7, 2.72, 2.72, 2.76, 2.76, 2.77, 2.79, 2.79, 2.91]}, "guest_Voronoi_volume_A3": 15.7, "largest_move_of_the_host_A": 0.07, "guest_Bader_charge_e": 1.36, "segregation_energy_eV": -0.07}}, {"form": "in place of Ir, 1.8 Å from the plane", "such_places_per_nm2": 3.19, "r²SCAN": {"site_without_the_guest": {"neighbours": "12 Ir at a mean 2.79 Å", "Voronoi_volume_A3": 15.4}, "guest_to_neighbours_A": {"Ir": [2.71, 2.71, 2.72, 2.72, 2.72, 2.73, 2.73, 2.79, 2.79, 2.8, 2.81, 2.86]}, "guest_Voronoi_volume_A3": 14.8, "largest_move_of_the_host_A": 0.17, "guest_Bader_charge_e": 1.33, "segregation_energy_eV": 0.0}}, {"form": "in place of Ir, 2.9 Å from the plane", "such_places_per_nm2": 3.19, "r²SCAN": {"site_without_the_guest": {"neighbours": "12 Ir at a mean 2.75 Å", "Voronoi_volume_A3": 14.7}, "guest_to_neighbours_A": {"Ir": [2.67, 2.67, 2.7, 2.7, 2.72, 2.72, 2.72, 2.72, 2.75, 2.75, 2.77, 2.89]}, "guest_Voronoi_volume_A3": 14.4, "largest_move_of_the_host_A": 0.07, "guest_Bader_charge_e": 1.38, "segregation_energy_eV": 0.01}}, {"form": "in place of Ir, 3.7 Å from the plane (the tightest site)", "such_places_per_nm2": 3.19, "r²SCAN": {"site_without_the_guest": {"neighbours": "12 Ir at a mean 2.71 Å", "Voronoi_volume_A3": 14.1}, "guest_to_neighbours_A": {"Ir": [2.62, 2.62, 2.62, 2.69, 2.7, 2.7, 2.73, 2.73, 2.75, 2.75, 2.77, 2.77]}, "guest_Voronoi_volume_A3": 14.0, "largest_move_of_the_host_A": 0.06, "guest_Bader_charge_e": 1.35, "segregation_energy_eV": 0.2}}], "lowest_form": {"segregation_energy_eV": {"r²SCAN": -0.36, "PBEsol": -0.46, "RPBE": -0.35}, "agreement": "The methods agree on the sign. In r²SCAN, PBEsol and RPBE the boundary binds the guest. They span 0.11 eV, or 24% of the largest."}, "cohesion": {"method": "The cell is parted at the weakest cut that was found for the clean boundary (others may be as weak) by 13 Å of vacuum, with a dipole correction, and relaxed. The change in the work of separation is the guest's energy on the faces less that in its lowest form at the boundary (Rice and Wang's measure), so a positive one strengthens it and a negative one embrittles it. This is ideal brittle parting, with no plasticity, and it matters only as far as the guest gathers there. r²SCAN relaxed 3 of the potential's forms on the faces.", "lab_check": "This sort passed its lab check, of the sign of a guest's effect on cohesion in metals. Most of those measurements are loose, and the size of the change is unchecked.", "doubts": ["Some of these results are doubtful; see the notes after them."], "with_the_guest_in_its_lowest_form_on_or_just_under_either_face": {"form": "in place of Ir, 2.1 Å beneath the outermost plane of a face", "r²SCAN": {"site_without_the_guest": {"neighbours": "11 Ir at a mean 2.66 Å", "Voronoi_volume_A3": 13.9}, "guest_to_neighbours_A": {"Ir": [2.55, 2.56, 2.58, 2.65, 2.67, 2.67, 2.68, 2.69, 2.69, 2.71, 2.71]}, "guest_Voronoi_volume_A3": 13.8, "largest_move_of_the_host_A": 0.05, "guest_Bader_charge_e": 1.47, "change_in_work_function_eV": -0.06, "segregation_energy_eV": -0.42}, "change_in_work_of_separation_eV_per_guest": {"r²SCAN": -0.07, "PBEsol": 0.06, "RPBE": -0.05}, "at_this_coverage": {"r²SCAN": {"J_m2": -0.01, "percent_of_the_clean_work": -0.2}}, "agreement": "The methods disagree on the sign. In r²SCAN it lowers the work of separation of the boundary. In PBEsol it raises the work of separation of the boundary. In RPBE the value is within 0.05 eV of zero. They span 0.13 eV, or 186% of the largest."}, "with_the_guest_left_where_that_cut_finds_it": {"form": "in place of Ir, 1.1 Å beneath the outermost plane of a face, though open to the vacuum", "r²SCAN": {"site_without_the_guest": {"neighbours": "9 Ir at a mean 2.72 Å"}, "guest_to_neighbours_A": {"Ir": [2.59, 2.61, 2.62, 2.71, 2.71, 2.72, 2.72, 2.77, 2.77]}, "largest_move_of_the_host_A": 0.05, "guest_Bader_charge_e": 1.24, "change_in_work_function_eV": -0.04, "segregation_energy_eV": 0.44}, "change_in_work_of_separation_eV_per_guest": {"r²SCAN": 0.8, "PBEsol": 0.86, "RPBE": 0.82}, "at_this_coverage": {"r²SCAN": {"J_m2": 0.1, "percent_of_the_clean_work": 2.1}}, "agreement": "The methods agree on the sign. In r²SCAN, PBEsol and RPBE it raises the work of this parting, which isn't the easiest. They span 0.06 eV, or 7% of the largest."}, "notes_on_the_results": {"doubts": ["The parted cell's thin grains or its second boundary changed as it relaxed. "]}}, "structure": {"about": "The lowest form at the boundary, relaxed in r²SCAN, in Å, from the guest outwards. The boundary is normal to z.", "cell": [[10.875, 0.0, 0.0], [5.438, 11.535, 0.0], [0.0, 0.0, 23.283]], "atoms": "W 0.00 0.00 0.00; Ir 0.00 -0.45 2.63; Ir 0.00 -2.46 -1.05; Ir -1.37 1.71 1.54; Ir 1.37 1.71 1.54; Ir 1.35 -0.52 -2.31; Ir -1.35 -0.52 -2.31; Ir 2.73 0.07 -0.06; Ir -2.73 0.07 -0.06; Ir 1.34 2.02 -1.33; Ir -1.34 2.02 -1.34; Ir 1.35 -2.43 1.28; Ir -1.36 -2.43 1.28; Ir 2.72 -2.47 -1.07; Ir -2.72 -2.47 -1.07; Ir 2.72 -0.50 2.66; Ir -2.72 -0.50 2.66; Ir 0.00 1.39 -3.68; Ir 0.00 4.01 1.31; Ir 1.36 1.28 4.20; Ir -1.36 1.28 4.20; Ir 0.00 -4.68 0.35; Ir 4.08 1.74 1.55; Ir -4.08 1.74 1.55; Ir 4.07 -0.52 -2.33; Ir -4.08 -0.52 -2.33; Ir 1.35 -3.05 -3.36; Ir -1.36 -3.05 -3.36; Ir -4.07 2.04 -1.37; Ir 4.07 2.04 -1.37; Ir 0.00 -1.13 -4.63; Ir 2.71 1.40 -3.68; Ir -2.72 1.40 -3.68; Ir 0.00 -3.20 3.63; Ir 0.00 3.90 -2.91; Ir 1.36 4.71 -0.81; Ir -1.36 4.71 -0.81; Ir 4.08 -2.51 1.32; Ir -4.08 -2.51 1.32; Ir 2.71 4.04 1.31; Ir -2.72 4.04 1.31; Ir 1.36 -1.30 4.99; Ir -1.36 -1.30 4.99; Ir 1.36 3.82 3.53; Ir -1.36 3.82 3.53; Ir 2.71 -4.68 0.35; Ir -2.72 -4.68 0.35; Ir 5.44 0.07 -0.05; Ir 0.00 -5.03 -2.22; Ir 2.73 -1.13 -4.65; Ir -2.73 -1.13 -4.65; Ir 2.71 -3.20 3.64; Ir -2.71 -3.20 3.64; Ir 2.73 3.94 -2.94; Ir -2.73 3.93 -2.94; Ir 4.07 1.28 4.19; Ir 1.35 -5.27 2.49; Ir -1.36 -5.27 2.49; Ir -4.08 1.28 4.19; Ir -5.44 -2.46 -1.06; Ir -5.44 -0.49 2.64; Ir 2.72 -4.99 -2.20; Ir -2.72 -4.99 -2.20; Ir -4.08 -3.05 -3.37; Ir 1.36 0.81 -5.94; Ir -1.36 0.81 -5.94; Ir 4.08 4.71 -0.81; Ir 1.36 3.33 -5.21; Ir -1.36 3.33 -5.21; Ir 0.00 0.61 6.43; Ir 0.00 3.14 5.69; Ir 4.08 -1.29 4.98; Ir -4.08 -1.29 4.98; Ir 4.07 3.81 3.52; Ir 5.44 1.40 -3.69; Ir 0.00 -3.74 -5.64; Ir 5.44 4.04 1.31; Ir 2.72 0.61 6.43; Ir -2.72 0.61 6.43; Ir 2.72 3.14 5.69; Ir -2.72 3.14 5.70; Ir -4.08 -5.26 2.49; Ir -5.44 -4.69 0.35; Ir -5.44 -1.13 -4.64; Ir 1.36 -3.86 5.98; Ir 1.36 -1.80 -6.88; Ir -1.36 -3.86 5.98; Ir -1.36 -1.80 -6.88; Ir 4.08 0.81 -5.95; Ir -4.08 0.81 -5.95; Ir -5.44 -3.20 3.65; Ir 2.72 -3.74 -5.65; Ir -2.72 -3.74 -5.65; Ir 1.36 -5.68 -4.39; Ir 5.44 3.91 -2.92; Ir -1.37 -5.68 -4.39; Ir 4.08 3.33 -5.22; Ir 0.00 5.75 4.76; Ir 0.00 -1.92 7.26; Ir -5.44 -5.00 -2.20; Ir 0.00 2.69 -7.45; Ir 2.72 5.75 4.75; Ir -2.72 5.75 4.75; Ir 2.72 -1.92 7.26; Ir -2.72 -1.92 7.26; Ir 0.00 0.13 -8.12; Ir -6.80 -3.05 -3.37; Ir 4.08 -1.80 -6.88; Ir -4.08 -1.80 -6.88; Ir -4.08 -3.86 5.98; Ir -4.08 -5.68 -4.38; Ir 6.79 4.71 -0.81; Ir 2.72 2.68 -7.45; Ir -2.72 2.68 -7.45; Ir 5.44 0.61 6.42; Ir 1.36 2.54 7.94; Ir -1.36 2.54 7.94; Ir 0.00 5.24 -6.66; Ir 5.44 3.14 5.70; Ir 6.80 3.81 3.52; Ir 2.72 0.13 -8.12; Ir -2.72 0.13 -8.12; Ir -5.44 -3.74 -5.65; Ir 1.36 5.07 7.01; Ir -1.36 5.07 7.01; Ir 1.36 0.02 8.70; Ir -1.36 0.02 8.70; Ir 2.72 5.23 -6.66; Ir -2.72 5.23 -6.66; Ir -6.80 -5.26 2.49; Ir 6.79 3.33 -5.22; Ir 1.36 -4.38 -7.97; Ir -1.36 -4.38 -7.97; Ir 5.44 5.75 4.75; Ir -5.44 -1.92 7.26; Ir 4.08 2.54 7.94; Ir -4.08 2.54 7.94; Ir 0.00 -2.33 -9.14; Ir 0.00 -4.54 8.28; Ir 4.08 5.08 7.01; Ir 4.08 0.02 8.70; Ir 5.44 2.69 -7.46; Ir -4.08 0.02 8.70; Ir 5.44 0.13 -8.12; Ir 2.72 -2.33 -9.14; Ir -2.72 -2.33 -9.14; Ir 2.72 -4.54 8.28; Ir -2.72 -4.54 8.28; Ir -6.80 -3.86 5.98; Ir -6.80 -5.68 -4.38; Ir 1.36 -2.61 9.44; Ir -1.36 -2.61 9.44; Ir -4.08 -4.38 -7.97; Ir 5.44 5.24 -6.66; Ir 1.36 4.47 -9.06; Ir -1.36 4.47 -9.06; Ir 0.00 2.20 -10.06; Ir 0.00 4.47 9.32; Ir 0.00 1.88 10.24; Ir 1.36 -0.10 -10.33; Ir -1.36 -0.10 -10.33; Ir 4.08 -2.61 9.44; Ir -4.08 -2.61 9.44; Ir 2.72 2.20 -10.06; Ir -2.72 2.20 -10.06; Ir 2.72 4.47 9.32; Ir -2.72 4.47 9.32; Ir 2.72 1.87 10.24; Ir -2.72 1.87 10.24; Ir 0.00 -0.76 10.82; Ir -5.44 -2.33 -9.14; Ir -5.44 -4.54 8.27; Ir 4.08 4.47 -9.06; Ir 6.79 5.08 7.01; Ir 4.08 -0.10 -10.33; Ir -4.08 -0.10 -10.33; Ir 2.72 -0.76 10.82; Ir -2.72 -0.76 10.82; Ir -6.80 -4.39 -7.97; Ir 0.00 -4.99 -10.28; Ir 5.44 2.20 -10.06; Ir 5.43 4.47 9.32; Ir 1.36 -2.87 -11.30; Ir -1.36 -2.87 -11.30; Ir 2.72 -4.99 -10.28; Ir -2.72 -4.99 -10.28; Ir 5.44 1.88 10.24; Ir 1.36 -5.16 10.63; Ir -1.36 -5.16 10.63; Ir -5.44 -0.76 10.82; Ir 6.79 4.47 -9.06; Ir 1.36 3.80 11.56; Ir -1.36 3.80 11.56; Ir 4.08 -2.87 -11.30; Ir -4.08 -2.87 -11.30; Ir -4.08 -5.16 10.63; Ir -5.44 -4.99 -10.28; Ir 4.08 3.80 11.56; Ir -6.80 -5.16 10.63; Ir 6.79 3.80 11.56"}, "run_times": ["relaxations with the learned potential PET-MAD, which propose the guest's sites, 3 runs (108 to 200 atoms): 211 to 297 s each on 16 vCPUs (AMD EPYC, Intel Xeon).", "r²SCAN relaxation, 4 runs (108 to 109 atoms): 135 to 548 s each on 8 vCPUs (AMD EPYC).", "r²SCAN single point, with a search for lower electronic states, in the DFT code (108 atoms): 302 s on 16 vCPUs (AMD EPYC).", "r²SCAN single point, with a search for lower electronic states, in the DFT code, 3 runs (108 to 200 atoms): 51 to 161 s each on one H100.", "PBEsol stresses of the perfect crystal, for its lattice, in the DFT code (1 atoms): 5 s on 16 vCPUs (AMD EPYC).", "PBEsol single point, with a search for lower electronic states, in the DFT code, 2 runs (108 atoms): 139 to 269 s each on 8 vCPUs (AMD EPYC).", "RPBE stresses of the perfect crystal, for its lattice, in the DFT code (1 atoms): 5 s on 16 vCPUs (AMD EPYC).", "RPBE single point, with a search for lower electronic states, in the DFT code, 2 runs (108 atoms): 145 to 273 s each on 8 vCPUs (AMD EPYC).", "r²SCAN relaxation, 2 runs (200 atoms): 14 to 30 s each on one H200.", "r²SCAN relaxation, 8 runs (200 atoms): 410 to 1,516 s each on 16 vCPUs (AMD EPYC, Intel Xeon).", "r²SCAN single point, with a search for lower electronic states, in the DFT code, 2 runs (200 atoms): 70 to 125 s each on one H200.", "r²SCAN single point, with a search for lower electronic states, in the DFT code, 7 runs (200 atoms): 1,349 to 4,261 s each on 32 vCPUs (AMD EPYC, Intel Xeon).", "PBEsol single point, with a search for lower electronic states, in the DFT code (200 atoms): 1,160 s on 16 vCPUs (Intel Xeon 6975P-C).", "PBEsol single point, with a search for lower electronic states, in the DFT code, 2 runs (200 atoms): 32 to 39 s each on one H200.", "RPBE single point, with a search for lower electronic states, in the DFT code (200 atoms): 1,394 s on 16 vCPUs (Intel Xeon 6975P-C).", "RPBE single point, with a search for lower electronic states, in the DFT code, 2 runs (200 atoms): 35 to 47 s each on one H200.", "r²SCAN relaxation, 4 runs (200 atoms): 423 to 527 s each on 32 vCPUs (AMD EPYC).", "PBEsol single point, with a search for lower electronic states, in the DFT code, 2 runs (200 atoms): 46 to 48 s each on one H100.", "RPBE single point, with a search for lower electronic states, in the DFT code, 2 runs (200 atoms): 45 to 47 s each on one H100."]}